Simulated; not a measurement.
{"formula": "Rb3Cm(PO4)2", "space_group": "P-3m1", "property": "magnetic ordering temperature, exchange couplings and magnons", "method": {"name": "r²SCAN fit to collinear orders' energies, with a classical Monte Carlo", "program": "The DFT code and UppASD 6.0.2", "known_error": "Our tests had too few crystals with such spins to give its error."}, "notes": ["These values belong to the calculated collinear order, which may well not be the real one, and another order would have others.", "The couplings are from the energies of collinear orders, with the relaxed crystal held. 6 runs were made, in cells of up to 28 atoms. The k-meshes have 24 to 36 points.", "The Curie–Weiss temperature is much rougher than an ordering temperature, and can have the wrong sign where couplings compete.", "With the same couplings, quantum spins S would have mean-field and Curie–Weiss temperatures (S + 1)/S times as large as these classical ones.", "The remaining notes are on the crystal's structure and ground state.", "Nearly all the compounds of Cm from which the hull is built are copies of like elements' compounds, so a missing competing phase is likelier than usual.", "The gap in r²SCAN is typically 20 to 30% too narrow, by our tests.", "With spin–orbit coupling a gap in r²SCAN is usually too narrow, so it needn't be nearer the real one than the gap without.", "r²SCAN can choose the wrong magnetic order, or give one to a crystal that really has none."], "caution": "Some of these results are doubtful; see the notes after them.", "structure": {"cell": {"a": 5.801, "c": 8.104}, "sites": [["Rb", "1a", 0, 0, 0], ["Rb", "2d", "1/3", "2/3", 0.2555], ["Cm", "1b", 0, 0, 0.5], ["P", "2d", "1/3", "2/3", 0.7357], ["O", "2d", "1/3", "2/3", 0.9222], ["O", "6i", 0.1883, 0.8117, 0.6681]], "relaxed_in": "r²SCAN", "starting_structure": "a guess, made by putting other elements into another crystal's structure, with its cell estimated from like compounds, by learned potentials and a fit to DFT's volumes"}, "values": {"neel_temperature_K": null}, "ground_state": {"method": "r²SCAN", "program": "dft", "energy_above_hull_meV_per_atom": 0, "magnetic_order": "antiferromagnetic", "kind_of_order_is_decided_in_this_method": false}, "notes_on_the_results": {"notes": ["Because of the f moments of Cm, none of the figures below is given as a value.", "They are fitted to E = −Σ J e·e over pairs of unit vectors, so a positive J favours parallel spins. There are 2 couplings, out to 8.1 Å, which take in those of longer bonds. Of the couplings, 1 is too small to tell from none, and taken as none. The fit misses the energies by 0.00 meV per spin, where those energies span 0.48 meV per spin. The spins are Cm 7.0 μB, by the orders' net moments. Spin–orbit coupling is left out, and the functional describes the f moments of Cm badly, so what follows may be far from the truth.", "The chief couplings in meV, each with the first atom's number of such neighbours and how their spins lie: Cm–Cm −0.12 (6 at 5.80 Å, 67% opposed).", "All of one atom's couplings add up to: Cm +0.24 meV. In such a sum each counts as positive where it favours this order. In the model, parallel spins lie 0.48 meV per spin above this order, with the structure held.", "Cooled in UppASD, the model ends in a spiral or canted state, 0.06 meV per spin below this order. That gain is 33.3% of the cooled state's energy. In that state the Cm–Cm pairs at 5.80 Å that are parallel in this order have a mean cosine of −0.50, and the Cm–Cm pairs at 5.80 Å that are opposed in this order have a mean cosine of −0.50.", "In a classical Monte Carlo (UppASD) the cooled state orders at 0.43 K, against 1.4 K in mean field. That state isn't the collinear order that was calculated. In one direction its order has next to no stiffness, since its layers or chains are hardly coupled or since couplings cancel, and a lone layer or chain of such spins never quite orders. So the Monte Carlo's figure is only an estimate: the temperature at which the order spreads across the finite sample that was simulated, or across one of its layers. Whether and where the real crystal orders would depend on its anisotropy and on quantum fluctuations, which are left out. The Curie–Weiss temperature is −2.8 K for these classical spins.", "The remaining notes are on the crystal's structure and ground state.", "The magnetic order is undecided, since the lowest states are too close to rank with confidence.", "The gap depends on the order: in r²SCAN and on the same k-points, another state, with a net moment of 7.0 μB per formula unit, has a gap that is 0.06 eV narrower."]}, "run_times": {"this_property": ["r²SCAN single point, 4 runs (28 atoms, 24 k-points, spin-polarised): 21 to 37 s each on 16 vCPUs (Intel Xeon), summing to 2.0 min.", "r²SCAN single point, 2 runs (28 atoms, 36 k-points, spin-polarised): 53 to 79 s each on 4 vCPUs (Intel Xeon).", "UppASD, classical Heisenberg Monte Carlo temperature scan with the model's ground state (2 spins and 6 couplings per cell, supercells of some thousands of spins): 78 s on 16 vCPUs (AMD EPYC).", "Together these used 62 vCPU-minutes."]}}